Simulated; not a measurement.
{"title": "A molecule breaks one of a surface atom's bonds (the etchant: Cl₂; the proton's relay: none; the surface: Ge(111), with one Cl on each top Ge atom; the site: 1; the bond: to *Ge (a back bond); the atom's end groups: Cl₂; the atom's bonds to the solid: 2; the earlier steps: 1 × Cl₂)", "sort": "a molecule breaks one of a surface atom's bonds", "series": [{"series": "A molecule breaks one of a surface atom's bonds (the proton's relay: none; the surface: Ge(111), with one Cl on each top Ge atom; the site: 1; the bond: to *Ge (a back bond); the atom's end groups: Cl₂; the atom's bonds to the solid: 2; the earlier steps: 1 × Cl₂)", "what_changes": "the etchant", "here": "Cl₂"}, {"series": "A molecule breaks one of a surface atom's bonds (the etchant: Cl₂; the proton's relay: none; the atom's end groups: Cl₂; the atom's bonds to the solid: 2; the earlier steps: 1 × Cl₂; the kind of bond: one to the solid)", "what_changes": "the surface and its site, and where an atom has unlike bonds the one that breaks", "here": "Ge(111), with one Cl on each top Ge atom; site 1; (*Ge)₂GeCl₂; bond to *Ge (a back bond)"}, {"series": "A molecule breaks one of a surface atom's bonds (the etchant: Cl₂; the proton's relay: none; the surface: Ge(111), with one Cl on each top Ge atom; the site: 1; the atom's end groups at first: Cl; the kind of bond: one to the solid; the earlier steps' gas: Cl₂)", "what_changes": "the number of earlier steps on that atom", "here": "1, (*Ge)₂GeCl₂, bond to *Ge (a back bond)"}, {"series": "A molecule breaks one of a surface atom's bonds (the etchant: X₂; the proton's relay: none; the surface: Ge(111), with one X on each top Ge atom; the site: 1; the bond: to *Ge (a back bond); the atom's end groups: X₂; the atom's bonds to the solid: 2; the earlier steps: 1 × X₂)", "what_changes": "the halogen X", "here": "Cl"}], "method": "The structures were to be converged with r²SCAN+rVV10 on a slab, in the DFT code, after any search for them with a learned potential.", "no_result": "The step wasn't searched, since the product of the earlier step (*Ge)₃GeCl + Cl₂(g) → (*Ge)₂GeCl₂ + *GeCl rearranged as it relaxed. ", "run_times": ["search for the lowest product with the learned potential PET-MAD and D3(BJ), 2 runs (74 atoms): 230 to 250 s each on 16 vCPUs (AMD EPYC).", "r²SCAN+rVV10 relaxation, with the learned potential PET-MAD choosing the steps, 3 runs (72 to 74 atoms): 84 to 90 s each on 16 vCPUs (AMD EPYC, Intel Xeon).", "r²SCAN+rVV10 single point, with a search for lower electronic states, 3 runs (72 to 74 atoms): 91 to 204 s each on 16 vCPUs (AMD EPYC, Intel Xeon).", "r²SCAN+rVV10 relaxation of a molecule in the DFT code, with the learned potential PET-MAD choosing the steps (2 atoms): 10 s on 8 vCPUs (AMD EPYC).", "r²SCAN+rVV10 single point of a molecule in the DFT code, with a search for lower electronic states (2 atoms): 13 s on 8 vCPUs (AMD EPYC)."]}